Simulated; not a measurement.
{"material": "Fm-3m CeO₂(110) on P-4m2 HgCdTe₂(100) [zincblende (110)]", "family": "junctions of semiconductors and insulators", "design": {"substrate": "HgCdTe2", "film": "CeO2", "fit": 1}, "method": "One abrupt interface between two stoichiometric slabs in vacuum, at 0 K, with the film strained to the substrate. Indices are on the axes of each space group's standard setting. Each crystal was relaxed beforehand in r²SCAN+rVV10 in VASP. The learned potential PET-MAD ranked its faces and endings, and with D3 chose the arrangement, and but for magnetic metals and some other magnets set the film's thinning and inner displacements and each slab's far face, which DFT holds as they are. r²SCAN+rVV10 in our DFT code (PAW, 480 eV, dipole correction) relaxed up to 6 Å on each side of the interface, and the same atoms of each slab alone, for up to three pairs of endings. The values are those of the pair with the highest work of separation less the cost of its two cuts, which is the potential's less what the bare slabs gain in DFT. Band edges are those of the unstrained bulk crystals in HSE06, plus any spin–orbit shift from r²SCAN in VASP, lined up by the atoms' potentials in each slab's middle, and followed to the interface along any field there.", "check_against_measurements": {"summary": "The valence offsets were compared with published measurements on 103 pairs, whatever face was measured, and the conduction offsets on 40, many of them derived from measured gaps. They were 0.91 and 0.93 eV off (root mean square). Half of the valence offsets were within 0.38 eV, but 19 missed by over 1 eV, and the worst by 3.9 eV. Sorted afterwards, those with a face that is said to be made neutral by a partly filled plane, or with a warning of a field, did no better than predicting no change, and those with a gap of over 6 eV were about 1.2 eV off. The work and the dipole are unchecked. About a fifth of the library was added after this comparison: most of its magnets, ordered alloys and semimetals, every crystal of over 24 atoms, and those with Pr, Nd or a noble gas.", "properties": {"valence offset": {"bar": "missed, with a mean error in a change of 0.92 eV, against a bar of 0.35 and 1.76 for predicting no change", "least_change_taken_as_resolved": "0.95 eV"}, "conduction offset": {"bar": "missed, with a mean error in a change of 0.70 eV, against a bar of 0.35 and 1.42 for predicting no change", "least_change_taken_as_resolved": "0.95 eV"}}}, "warnings": ["Spin–orbit coupling may close or invert HgCdTe₂'s gap, which these edges don't allow for, so they may be out by a few tenths of an eV.", "Under this face, HgCdTe₂'s ordered cell has planes with unlike shares of Hg and Cd, where a random alloy's are alike. So its bare levels and the values belong to this ordering and ending, and needn't be the alloy's.", "HgCdTe₂ is a small ordered cell, which stands for a crystal whose mixed atoms are usually disordered. Its gap and band edges may differ from a random one's by a few tenths of an eV.", "Nothing tests how far the two crystals would react in time, or whether this interface could be grown. Other faces, endings or oxygen contents can give very different values."], "caution": "Some of these results are doubtful; see the notes after them.", "substrate": {"formula": "HgCdTe2", "space_group": "P-4m2", "lattice_lengths_A": [4.609, 4.609, 6.555], "face": "(100)", "cells_in_the_ending": 1, "outer_planes_before_relaxing": "CdTe, HgTe at 2.3 Å", "on_the_relaxed_bare_face": "each element's outermost atom lies at a depth of 0.0 Å for Te, 0.8 Å for Cd and 2.4 Å for Hg", "hse06_gap_eV": 0.43, "r2scan_rvv10_gap_without_spin_orbit_coupling_eV": 0.29, "spin_orbit_coupling_included": true, "bare_ionisation_energy_eV": 5.11, "bare_electron_affinity_eV": 4.68}, "film": {"formula": "CeO2", "space_group": "Fm-3m", "lattice_lengths_A": [5.422, 5.422, 5.422], "face": "(110)", "cells_in_the_ending": 1, "outer_planes_before_relaxing": "CeO₂, CeO₂ at 1.9 Å", "on_the_relaxed_bare_face": "each element's outermost atom lies at a depth of 0.0 Å for O and 0.1 Å for Ce", "note": "The lattice lengths are the unstrained crystal's, and the bare levels the strained film's.", "hse06_gap_eV": 3.48, "r2scan_rvv10_gap_without_spin_orbit_coupling_eV": 2.23, "spin_orbit_coupling_included": true, "bare_ionisation_energy_eV": 6.06, "bare_electron_affinity_eV": 2.58}, "fit": "3 cells of CeO₂(110) on 2 of HgCdTe₂(100), with [1-1-2] along [001], in 60.4 Å² and 130 atoms; the film is strained by −1.3% and −1.8% in the plane and +1.7% along its normal", "values": {"valence_offset_eV": -2.7, "conduction_offset_eV": 0.35, "work_of_separation_J_per_m2": 0.51, "shortest_distance_across_A": 2.22, "interface_dipole_eV": -1.75, "alignment": "straddling (type I), with the lower conduction edge in HgCdTe₂ and the higher valence edge in HgCdTe₂"}, "standard_errors": {}, "definitions": {"valence_offset_eV": "The film's valence edge less the substrate's.", "conduction_offset_eV": "The film's conduction edge less the substrate's.", "work_of_separation_J_per_m2": "The energy to part the interface into two relaxed slabs, with the film still strained.", "shortest_distance_across_A": "The shortest distance between an atom of the substrate and one of the film.", "interface_dipole_eV": "How far joining raises the film's levels against the substrate's, from where a common vacuum level puts them."}, "search": ["the learned potential PET-MAD, with D3's dispersion, relaxed 32 placings of 2 pairs of endings, and has a work of separation of 0.64 J/m² for this one", "HgCdTe₂ ends, before relaxing and in one cell of its face, in CdTe, HgTe at 2.3 Å", "CeO₂ ends, before relaxing and in one cell of its face, in CeO₂, CeO₂ at 1.9 Å", "HgCdTe₂'s indices are on its ordered cell's axes, and its (100) is the (110) face of its parent zincblende"], "other_endings": ["in the same DFT with HgCdTe₂ ending in HgTe, CdTe at 2.3 Å, which ranks 0.22 J/m² behind: valence offset −0.90 eV, conduction offset +2.15 eV, dipole −0.05 eV and work of separation 0.28 J/m², with a bare ionisation energy of 5.22 eV for HgCdTe₂ and Ce–Te nearest across (its joined cell's furthest atom, of Hg, moved 0.81 Å)"], "bonding": "shortest distance across 2.22 Å (O–Cd, the film's atom first); contacts within 1.17 times their covalent radii and 0.7 Å of both atoms' shortest: O–Cd 6.6 per nm² at 2.22–2.44 Å, Ce–Te 3.3 per nm² at 3.14–3.21 Å", "structure": {"cell_A": [[0.0, 6.555, 0.0], [-9.218, 0.0, 0.0], [0.0, 0.0, 53.76]], "symbols": "Hg Te Cd Te Hg Te Cd Te Hg Te Cd Te Hg Te Cd Te Hg Te Cd Te Hg Te Cd Te Hg Te Cd Te Hg Te Cd Te Hg Te Cd Te Hg Te Cd Te Ce O O Ce O O Ce O O Ce O O Ce O O Ce O O Ce O O Ce O O Ce O O Ce O O Ce O O Ce O O Ce O O Ce O O Ce O O Ce O O Ce O O Ce O O Ce O O Ce O O Ce O O Ce O O Ce O O Ce O O Ce O O Ce O O Ce O O Ce O O Ce O O Ce O O", "substrate_atoms": 40, "positions_from_the_learned_potential_A": [[-4.61, 6.11, 7.36], [-2.31, 4.78, 6.56], [-2.3, 3.36, 9.0], [-4.61, 1.7, 9.1], [-4.61, 0.0, 11.38], [-2.3, 4.91, 11.38], [-2.3, 3.28, 13.69], [-4.61, 1.65, 13.69], [-4.61, 0.0, 15.99], [-2.3, 4.91, 15.99], [-2.3, 3.28, 18.3], [-4.61, 1.65, 18.3], [-4.61, 0.0, 20.6], [-2.3, 4.91, 20.6], [-2.3, 3.28, 22.91], [-4.61, 1.65, 22.91], [-4.5, 6.11, 24.74], [-2.32, 4.65, 25.48], [-2.52, 1.8, 27.86], [-5.02, 1.64, 26.8], [-0.0, 6.11, 7.36], [-6.92, 4.78, 6.56], [-6.91, 3.36, 9.0], [-9.22, 1.7, 9.1], [0.0, 0.0, 11.38], [-6.91, 4.91, 11.38], [-6.91, 3.28, 13.69], [0.0, 1.65, 13.69], [0.0, 0.0, 15.99], [-6.91, 4.91, 15.99], [-6.91, 3.28, 18.3], [0.0, 1.65, 18.3], [0.0, 0.0, 20.6], [-6.91, 4.91, 20.6], [-6.91, 3.28, 22.91], [0.0, 1.65, 22.91], [-0.2, 6.43, 25.22], [-6.99, 4.91, 25.27], [-5.95, 4.08, 27.79], [-9.21, 2.16, 26.8], [-2.74, 1.83, 47.07], [-0.47, 1.79, 47.19], [-5.02, 1.87, 47.2], [-2.74, 5.1, 45.38], [-3.5, 0.74, 45.29], [-1.98, 2.91, 45.28], [-2.74, 1.83, 43.3], [-0.44, 1.83, 43.34], [-1.98, 6.19, 43.34], [-5.82, 0.73, 41.4], [-3.51, 0.74, 41.4], [-1.98, 2.91, 41.4], [-2.74, 1.83, 39.45], [-3.51, 4.02, 39.45], [-1.98, 6.19, 39.45], [-2.74, 5.1, 37.5], [-3.51, 0.74, 37.5], [-1.98, 2.91, 37.5], [-2.74, 1.83, 35.55], [-0.44, 1.83, 35.55], [-5.05, 1.82, 35.55], [-2.74, 5.11, 33.64], [-3.52, 0.75, 33.59], [-2.0, 2.92, 33.6], [-2.75, 1.83, 31.64], [-0.46, 1.86, 31.66], [-1.96, 6.19, 31.69], [-2.68, 5.13, 29.82], [-3.41, 0.68, 29.75], [-2.02, 2.97, 29.71], [-5.82, 4.01, 47.07], [-3.55, 3.97, 47.19], [-8.09, 4.05, 47.2], [-5.82, 0.73, 45.38], [-6.57, 2.93, 45.29], [-5.06, 5.09, 45.28], [-5.82, 4.01, 43.3], [-3.51, 4.02, 43.34], [-5.05, 1.82, 43.34], [-8.89, 2.92, 41.4], [-6.58, 2.92, 41.4], [-5.05, 5.1, 41.4], [-5.82, 4.01, 39.45], [-6.58, 6.2, 39.45], [-5.05, 1.82, 39.45], [-5.82, 0.73, 37.5], [-6.58, 2.92, 37.5], [-5.05, 5.1, 37.5], [-5.82, 4.01, 35.55], [-3.51, 4.02, 35.55], [-8.13, 4.01, 35.55], [-5.82, 0.73, 33.64], [-6.57, 2.93, 33.6], [-5.05, 5.09, 33.62], [-5.82, 4.02, 31.63], [-3.53, 4.07, 31.63], [-5.07, 1.84, 31.61], [-5.84, 0.75, 29.78], [-6.66, 3.0, 29.66], [-5.06, 5.17, 29.47], [-8.89, 6.2, 47.07], [-6.62, 6.16, 47.19], [-1.94, 6.24, 47.2], [-8.89, 2.92, 45.38], [-0.43, 5.11, 45.29], [-8.13, 0.72, 45.28], [-8.89, 6.2, 43.3], [-6.58, 6.2, 43.34], [-8.12, 4.01, 43.34], [-2.74, 5.1, 41.4], [-0.44, 5.11, 41.4], [-8.13, 0.73, 41.4], [-8.89, 6.2, 39.45], [-0.44, 1.83, 39.45], [-8.13, 4.01, 39.45], [-8.89, 2.92, 37.5], [-0.44, 5.11, 37.5], [-8.13, 0.73, 37.5], [-8.89, 6.2, 35.55], [-6.58, 6.2, 35.55], [-1.98, 6.19, 35.55], [-8.89, 2.93, 33.65], [-0.43, 5.1, 33.62], [-8.12, 0.73, 33.59], [-8.87, 6.2, 31.6], [-6.51, 6.16, 31.66], [-8.11, 4.0, 31.69], [-8.9, 2.93, 29.85], [-0.46, 5.06, 29.77], [-8.02, 0.78, 29.86]], "relaxed_positions_A": [[-4.61, 6.11, 7.36], [-2.31, 4.78, 6.56], [-2.3, 3.36, 9.0], [-4.61, 1.7, 9.1], [-4.61, 0.0, 11.38], [-2.3, 4.91, 11.38], [-2.3, 3.28, 13.69], [-4.61, 1.65, 13.69], [-4.61, 0.0, 15.99], [-2.3, 4.91, 15.99], [-2.3, 3.28, 18.3], [-4.61, 1.65, 18.3], [-4.61, 0.0, 20.6], [-2.3, 4.91, 20.6], [-2.3, 3.28, 22.91], [-4.61, 1.65, 22.91], [-4.5, 6.07, 24.68], [-2.32, 4.64, 25.48], [-2.49, 1.83, 27.84], [-4.99, 1.62, 26.82], [-0.0, 6.11, 7.36], [-6.92, 4.78, 6.56], [-6.91, 3.36, 9.0], [-9.22, 1.7, 9.1], [0.0, 0.0, 11.38], [-6.91, 4.91, 11.38], [-6.91, 3.28, 13.69], [0.0, 1.65, 13.69], [0.0, 0.0, 15.99], [-6.91, 4.91, 15.99], [-6.91, 3.28, 18.3], [0.0, 1.65, 18.3], [0.0, 0.0, 20.6], [-6.91, 4.91, 20.6], [-6.91, 3.28, 22.91], [0.0, 1.65, 22.91], [-0.21, 6.4, 25.13], [-6.98, 4.92, 25.28], [-5.93, 4.06, 27.79], [-9.16, 2.07, 26.85], [-2.75, 1.84, 47.11], [-0.48, 1.8, 47.23], [-5.02, 1.88, 47.23], [-2.75, 5.12, 45.41], [-3.51, 0.75, 45.32], [-1.99, 2.92, 45.32], [-2.75, 1.84, 43.33], [-0.44, 1.84, 43.37], [-1.98, 6.2, 43.37], [-5.82, 0.75, 41.43], [-3.51, 0.75, 41.43], [-1.99, 2.93, 41.43], [-2.75, 1.84, 39.48], [-3.51, 4.03, 39.48], [-1.99, 6.2, 39.48], [-2.75, 5.12, 37.53], [-3.51, 0.75, 37.53], [-1.99, 2.93, 37.53], [-2.75, 1.84, 35.58], [-0.44, 1.84, 35.58], [-5.06, 1.83, 35.58], [-2.75, 5.12, 33.65], [-3.53, 0.76, 33.63], [-2.0, 2.94, 33.63], [-2.76, 1.84, 31.67], [-0.48, 1.87, 31.69], [-1.98, 6.2, 31.72], [-2.69, 5.14, 29.84], [-3.43, 0.69, 29.78], [-2.04, 2.99, 29.73], [-5.82, 4.02, 47.11], [-3.55, 3.98, 47.23], [-8.1, 4.06, 47.23], [-5.82, 0.75, 45.41], [-6.58, 2.94, 45.32], [-5.06, 5.11, 45.32], [-5.82, 4.02, 43.33], [-3.51, 4.03, 43.37], [-5.06, 1.83, 43.37], [-8.9, 2.93, 41.43], [-6.59, 2.94, 41.43], [-5.06, 5.11, 41.43], [-5.82, 4.02, 39.48], [-6.59, 6.21, 39.48], [-5.06, 1.83, 39.48], [-5.82, 0.75, 37.53], [-6.59, 2.94, 37.53], [-5.06, 5.11, 37.53], [-5.82, 4.02, 35.58], [-3.51, 4.03, 35.58], [-8.13, 4.02, 35.58], [-5.82, 0.74, 33.65], [-6.57, 2.93, 33.63], [-5.06, 5.11, 33.65], [-5.83, 4.03, 31.65], [-3.54, 4.08, 31.65], [-5.07, 1.85, 31.64], [-5.83, 0.76, 29.8], [-6.65, 3.01, 29.69], [-5.04, 5.17, 29.49], [-8.9, 6.21, 47.11], [-6.63, 6.17, 47.23], [-1.95, 6.25, 47.23], [-8.89, 2.93, 45.41], [-0.43, 5.12, 45.32], [-8.14, 0.74, 45.32], [-8.89, 6.21, 43.33], [-6.59, 6.21, 43.37], [-8.13, 4.02, 43.37], [-2.75, 5.12, 41.43], [-0.44, 5.12, 41.43], [-8.13, 0.74, 41.43], [-8.9, 6.21, 39.48], [-0.44, 1.84, 39.48], [-8.13, 4.02, 39.48], [-8.9, 2.93, 37.53], [-0.44, 5.12, 37.53], [-8.13, 0.74, 37.53], [-8.9, 6.21, 35.58], [-6.59, 6.21, 35.58], [-1.99, 6.2, 35.58], [-8.89, 2.93, 33.66], [-0.44, 5.11, 33.65], [-8.12, 0.74, 33.61], [-8.88, 6.21, 31.63], [-6.5, 6.17, 31.67], [-8.12, 4.01, 31.72], [-8.9, 2.93, 29.86], [-0.47, 5.08, 29.8], [-8.02, 0.8, 29.91]], "largest_force_eV_per_A": 0.021}, "notes_on_the_results": {"warnings": ["The joined cell has rearranged, moving an atom of Cd in HgCdTe₂ by 1.5 Å, and another search could end elsewhere."]}, "run_times": ["structure search with the learned potential PET-MAD and D3 (130 atoms): 388 s on 16 vCPUs (AMD EPYC).", "r²SCAN+rVV10 potentials and edges of a bulk crystal in our DFT code (4 atoms): 4 s on 16 vCPUs (AMD EPYC).", "HSE06 band edges of a bulk crystal in our DFT code (4 atoms): 8 s on 16 vCPUs (AMD EPYC).", "r²SCAN+rVV10 potentials and edges of a bulk crystal in our DFT code (3 atoms): 14 s on 16 vCPUs (AMD EPYC).", "HSE06 band edges of a bulk crystal in our DFT code (3 atoms): 74 s on 16 vCPUs (AMD EPYC).", "r²SCAN+rVV10 relaxation of a slab in our DFT code, 4 runs (90 to 130 atoms): 499 to 15,966 s each on 16 vCPUs (AMD EPYC, Intel Xeon).", "r²SCAN+rVV10 single point of a slab in our DFT code, 3 runs (90 to 130 atoms): 246 to 3,044 s each on 16 vCPUs (AMD EPYC).", "r²SCAN+rVV10 relaxation of a slab in our DFT code, 2 runs (40 atoms): 63 to 67 s each on 16 vCPUs (AMD EPYC).", "r²SCAN+rVV10 single point of a slab in our DFT code, 2 runs (40 atoms): 22 to 31 s each on 16 vCPUs (AMD EPYC)."]}